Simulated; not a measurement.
{"series": "Pairs of Mg on a site of Al with a defect on a site of Al in α-Al2O3, at the charge -1", "what_changes": "the partner", "about": "These values are gathered from the members' own records, and the series may have further members that aren't given here. A pair of members is compared in the methods that have both. The methods disagree on it if two put it in opposite orders, each by more than any stated margin, and it's otherwise too close to tell if one is within that margin. Signs are counted likewise. A percentage is null where the mean size is within the margin. Agreement between methods doesn't show that they're right.", "quantities": [{"quantity": "the relaxation volume with the Fermi level tied to the valence band's edge, in Å³", "methods_and_checks": ["Plane-wave PAW DFT, from supercells' stresses, with each method on its own lattice. Against measurements, and as a share of their mean size, HSE06 missed the volumes of 12 dopants in Si, Ge, GaAs and diamond by 20% on average, the pressure shifts of 16 levels in Si, Ge, GaAs and InP by 19%, and the traceless dipoles of 6 defects in Si and diamond by 26%, with every clear sign right. Most of those levels' shifts are largely the band's own. No other host was checked, and so no oxide or nitride."], "members": [{"member": "C on a site of Al", "HSE06": 3.9, "DD-r²SCAN": 3.6, "r²SCAN": 3.7}, {"member": "Ca on a site of Al", "HSE06": 16.5, "DD-r²SCAN": 16.1, "r²SCAN": 16.3}, {"member": "Hf on a site of Al", "HSE06": 16.2, "DD-r²SCAN": 16.1, "r²SCAN": 16.0, "HSEsol": 15.6}, {"member": "La on a site of Al", "HSE06": 21.9, "DD-r²SCAN": 21.8, "r²SCAN": 22.1}, {"member": "Mg on a site of Al", "HSE06": 10.0, "DD-r²SCAN": 9.7, "HSEsol": 9.5}, {"member": "Y on a site of Al", "HSE06": 18.2, "DD-r²SCAN": 18.0, "r²SCAN": 18.1, "HSEsol": 17.5}, {"member": "Zn on a site of Al", "HSE06": 9.1, "DD-r²SCAN": 9.7, "r²SCAN": 8.5}, {"member": "Zr on a site of Al", "HSE06": 16.8, "DD-r²SCAN": 16.7, "r²SCAN": 16.8, "HSEsol": 16.2}, {"member": "a vacancy of Al", "HSE06": 6.6, "DD-r²SCAN": 6.1, "r²SCAN": 6.0}], "agreement": {"margin": 0.7, "all methods": {"on_each_member's_sign": {"agree": 9, "disagree": 0}, "on_each_pair's_order": {"agree": 32, "disagree": 0, "too_close_to_tell": 4}}, "DD-r²SCAN against HSE06": {"on_each_member's_sign": {"agree": 9, "disagree": 0}, "on_each_pair's_order": {"agree": 32, "disagree": 0, "too_close_to_tell": 4}, "mean_difference": -0.156, "mean_absolute_difference_as_percent_of_the_mean_size": 2.2, "mean_absolute_difference_in_changes_between_members_as_percent_of_their_mean_size": 4.6}, "r²SCAN against HSE06": {"on_each_member's_sign": {"agree": 8, "disagree": 0}, "on_each_pair's_order": {"agree": 25, "disagree": 0, "too_close_to_tell": 3}, "mean_difference": -0.212, "mean_absolute_difference_as_percent_of_the_mean_size": 1.9, "mean_absolute_difference_in_changes_between_members_as_percent_of_their_mean_size": 4.3}, "HSEsol against HSE06": {"on_each_member's_sign": {"agree": 4, "disagree": 0}, "on_each_pair's_order": {"agree": 5, "disagree": 0, "too_close_to_tell": 1}, "mean_difference": -0.6, "mean_absolute_difference_as_percent_of_the_mean_size": 3.9, "mean_absolute_difference_in_changes_between_members_as_percent_of_their_mean_size": 2.4}}}]}